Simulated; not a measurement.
{"formula": "Y2PdAu3", "space_group": "Pmm2", "property": "orbital make-up of the electronic states", "method": {"name": "r²SCAN, with Löwdin's projections of the states", "program": "our DFT code", "known_error": "In our tests on 61 crystals, our DFT code and VASP agreed within 0.05 eV on a centre and 1 point on a share nine times in ten, but another choice of orbitals often changes a share by 10 to 60% of itself, and typically moves a centre by 0.1 eV, or by 0.3 for an early metal's d and 0.7 for a metal's p."}, "notes": ["Our DFT code projects the states on free atoms' orbitals, made orthogonal by Löwdin's method, and our own script averages over energy, so counts and shares are approximate.", "A shell's centre is the mean energy of the middle 80% of its filled states, over all its element's atoms, and its marks are the means around their 10% and 90% points. Its count includes its share of the bonds, so a formally empty shell has one too.", "Energies are from the Fermi level, and states are counted down to −12 eV, or −17 for Y 4d. A shell may have gaps between its marks, so its centre is a mean and needn't be a level. Weight in a distant band can pull a mark far out, and the centre too.", "Densities of states are of both spins, and are converged to about 5%, except beside narrow peaks and in dips. Those at the Fermi level are averaged over about 0.1 eV, so beside a steep edge they take in its tail.", "The rest of the states lies in shells that aren't named, such as most elements' outer s, or in no orbital, as between the atoms. Most metals' empty p shells aren't projected on, so their neighbours' counts and shares take in part of that weight.", "The d shell of Y is wide enough to take in part of the neighbours' states, so its weight in the filled states and at the Fermi level can be too high.", "These states are calculated without spin–orbit coupling, which would split Au 5d."], "caution": "The crystal's structure or ground state is in some doubt; see the notes after the results.", "structure": {"cell": {"a": 3.534, "b": 4.145, "c": 8.867}, "sites": [["Y", "1a", 0, 0, 0], ["Y", "1b", 0, 0.5, 0.4768], ["Pd", "1c", 0.5, 0, 0.3435], ["Au", "1c", 0.5, 0, 0.6443], ["Au", "1d", 0.5, 0.5, 0.1525], ["Au", "1d", 0.5, 0.5, 0.8421]], "relaxed_in": "r²SCAN", "starting_structure": "a guess, made by putting other elements into a known structure and scaling its cell"}, "values": {"filled_shells": {"Y 4d": {"electrons_per_atom": 2.0, "centre_eV": -2.8, "lower_mark_eV": -5.9, "upper_mark_eV": -0.2}, "Pd 4d": {"electrons_per_atom": 9.4, "centre_eV": -2.9, "lower_mark_eV": -4.9, "upper_mark_eV": -1.8}, "Au 5d": {"electrons_per_atom": 9.6, "centre_eV": -4.81, "lower_mark_eV": -6.0, "upper_mark_eV": -3.2}}, "states_at_the_fermi_level_per_eV_per_atom": 0.52, "mean_states_per_eV_per_atom_in_ranges_from_the_fermi_level": {"−1.5 to 0 eV": 0.4, "−0.3 to 0 eV": 0.52, "0 to 0.3 eV": 0.5, "0 to 1.5 eV": 0.54}, "shares_at_the_fermi_level_percent": {"Y 4d": 53, "Au 5d": 5, "Pd 4d": 5, "the rest": 37}, "states_at_the_fermi_level_per_eV_per_atom_of_its_element": {"Y 4d": 0.83, "Pd 4d": 0.14, "Au 5d": 0.055}}, "ground_state": {"method": "r²SCAN", "program": "our DFT code", "energy_above_hull_meV_per_atom": 102, "magnetic_order": "none"}, "notes_on_the_results": {"notes": ["Within 1.5 eV of the Fermi level the density of states, per eV and atom and averaged over about 0.1 eV, is highest (0.98) at the upper end of that range. Within 1.5 eV of the Fermi level it is lowest (0.26) at −1.15 eV.", "The remaining notes are on the crystal's structure and ground state.", "The crystal's relaxation moved far from the starting structure."]}, "run_times": {"this_property": ["Our DFT code, r²SCAN single point with density of states (6 atoms, 360 k-points, 2,432-point k-mesh for the density of states): 41 s on 16 vCPUs (AMD EPYC)."]}}